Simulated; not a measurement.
{"property": "nucleation of a metal on a surface: a small cluster, flat against heaped", "metal": "Nb", "atoms": 5, "substrate": "monolayer 1T-HfS₂", "series": ["Nb clusters on monolayer 1T-HfS₂, by the number of atoms", "Clusters of 5 atoms on monolayer 1T-HfS₂, by the metal", "Clusters of 5 Nb atoms, by the substrate"], "slab": "It's one free-standing layer. Its cell has 48 atoms.", "method": "Plane-wave PAW DFT, with a dipole correction, a 2×2 k-mesh and 0.03 eV of Gaussian smearing, from which the energies are extrapolated to none. r²SCAN+rVV10 (cutoff 450 eV) chose the structures. PBEsol (420 eV) and rev-vdW-DF2 (420 eV) relaxed those again wherever they give a value, with no wider search. Each of these has its own lattice constant. In the DFT code each final energy had a search for lower electronic states with collinear spins, which doesn't try every magnetic order. There is no spin–orbit, zero-point or thermal term, and no vibrations were calculated. The free atom is in each method's lowest state, which needn't be the real atom's.", "search": "The learned potentials PET-MAD-S v1.6.0 and PET-OMat-S v1.0.0 (with D3) and a third one relaxed 470 random, grown and altered starts, and any that split or came within 4.3 Å of its periodic image was dropped. r²SCAN+rVV10 at 450 eV on a 1×1 k-mesh shifted off Γ began to relax 24 of their low structures, and went on with 8, of which 2 had the full settings. A potential also chose some of the relaxations' steps, but every structure here ends on DFT's own forces (at most 0.06 eV/Å, or 0.08 in the other relaxed methods).", "definitions": "A cluster is heaped if an atom sits on top of others, or stands over 1.2 Å above one and clearly further from the slab, so an upright one counts. Any other is called flat, and can be tilted, puckered or even three-dimensional. Either may be a saddle. One under which a bond of the slab has parted counts apart, as reacted. Reactions, alloying and defects weren't searched for. But for their difference, the energies are of the lower of flat and heaped, and a positive binding is a gain.", "known_errors": "This method missed our own marks against measurements. In r²SCAN+rVV10, dimers' binding on metals had a median error of 47% (0.09 eV; always guessing the measured median gives 34%), too strong in 6 of 14, with the right sign in 10 of 11 changes over 0.1 eV. Lone atoms' binding, nearly all on metals, had a median error of 26% (0.53 eV; always guessing the measured median gives 15%), too strong in 21 of 26, with the right sign in 48 of 62 changes over 0.1 eV. Whether the flat cluster of six is the lower gave the observed wetting in 50 of 59 pairs, and wrongly said 'wets' in 9 and 'does not wet' in 0, while guessing that metals alone are wetted gets 50. No nitride, silica or passivated face was among these. A search of twice the effort from another seed, on 25 random pairs of this sort, ended over 0.1 eV lower for 8 of 129 structures and as much higher for 1 (by at most 1.2 eV, or 11% of that one's binding against free atoms). It found 6 forms that the first hadn't, and missed 3. With a denser mesh (and a metal one layer thicker) or a wider sheet, the binding per atom of 12 clusters of four against free atoms moved by at most 0.09 eV (2%). Heaped less flat moved by at most 0.11 eV (10% of its mean size), but for one case whose new search missed the lowest heap, by 2.0 eV.", "doubts": ["Some of these results are doubtful; see the notes after them."], "energies_eV": {"heaped less flat, for the whole cluster (positive if flat is lower)": {"r²SCAN+rVV10": -0.74, "PBEsol": -0.49, "rev-vdW-DF2": -0.72}, "binding per atom, against lone adatoms": {"r²SCAN+rVV10": 0.36, "PBEsol": 0.26, "rev-vdW-DF2": 0.34}, "binding of the last atom, against a lone adatom": {"r²SCAN+rVV10": 0.51, "PBEsol": 0.49, "rev-vdW-DF2": 0.42}, "energy per atom over the bulk metal": {"r²SCAN+rVV10": 1.94, "PBEsol": 1.66, "rev-vdW-DF2": 1.78}, "binding per atom, against free atoms": {"r²SCAN+rVV10": 4.82, "PBEsol": 6.04, "rev-vdW-DF2": 5.56}}, "agreement_on_the_sign": {"heaped less flat, for the whole cluster (positive if flat is lower)": "all 3 methods agree", "binding per atom, against lone adatoms": "all 3 methods agree"}, "structures_in_r²SCAN+rVV10": {"surface_cell_ang": [[14.53, 0.0], [7.27, 12.59]], "flat": {"shape": "planar", "raised_atoms": 0, "distances_between_neighbours_ang": [2.67, 2.68, 2.72, 2.72, 3.24, 3.24, 3.27], "each_atom's_nearest_in_the_slab_ang": ["S 2.44, S 2.49, S 2.50", "S 2.33, S 2.48", "S 2.33, S 2.48", "S 2.36, S 2.41, S 2.57", "S 2.36, S 2.41, S 2.57"], "heights_over_the_clean_slab's_highest_atom_but_H_ang": [1.07, 1.36, 1.34, 1.0, 1.0], "largest_move_of_a_slab_atom_but_H_ang": 0.42, "bader_charge_e": 3.47, "atoms'_Hirshfeld_moments_muB": [-0.2, 0.5, 0.5, -0.1, -0.1], "moment_of_the_cell_muB": 1.0, "highest_filled_and_lowest_empty_level_on_the_mesh_from_the_vacuum_eV": [-4.09, -4.0], "binding_within_the_cluster_lifted_off_and_frozen_eV": 11.09, "binding_of_that_frozen_cluster_to_the_slab_eV": 12.27, "distance_to_its_periodic_image_ang": 8.1, "atoms_from_its_middle_ang": ["Nb -0.70 0.41 -0.08", "Nb 1.93 0.78 0.21", "Nb 0.30 -2.06 0.19", "Nb 0.86 3.25 -0.16", "Nb -2.38 -2.37 -0.16"], "nearest_slab_atoms_ang": ["S 1.05 -0.60 -1.46", "S -2.90 -0.25 -1.07", "S -1.23 2.63 -1.07", "S -0.77 -3.94 -1.02", "S 3.02 2.63 -1.02", "S 0.96 5.69 -0.95", "S -4.45 -3.68 -0.95", "Hf -1.03 -1.61 -2.55", "Hf 0.88 1.70 -2.56", "S 2.72 -3.56 -1.23", "S 4.45 -0.57 -1.23", "Hf -4.45 -1.61 -2.53", "Hf -0.83 4.66 -2.53", "Hf 2.73 4.65 -2.53", "Hf -2.66 -4.69 -2.53"]}, "heaped": {"shape": "three-dimensional", "raised_atoms": 1, "distances_between_neighbours_ang": [2.46, 2.46, 2.77, 2.77, 3.07, 3.16, 3.32, 3.33, 3.33], "each_atom's_nearest_in_the_slab_ang": ["S 3.34", "S 2.24, S 2.43, S 2.43", "S 2.32, S 2.46, S 2.60", "S 2.32, S 2.46, S 2.60", "S 2.41, S 2.41"], "heights_over_the_clean_slab's_highest_atom_but_H_ang": [2.94, 0.97, 1.04, 1.04, 1.12], "largest_move_of_a_slab_atom_but_H_ang": 0.39, "bader_charge_e": 3.19, "atoms'_Hirshfeld_moments_muB": [-0.3, 0.6, 0.2, 0.2, 0.0], "moment_of_the_cell_muB": 1.0, "highest_filled_and_lowest_empty_level_on_the_mesh_from_the_vacuum_eV": [-4.07, -3.86], "binding_within_the_cluster_lifted_off_and_frozen_eV": 13.14, "binding_of_that_frozen_cluster_to_the_slab_eV": 10.95, "distance_to_its_periodic_image_ang": 10.3, "atoms_from_its_middle_ang": ["Nb 0.08 0.05 1.52", "Nb 2.40 1.38 -0.45", "Nb 0.61 -1.42 -0.38", "Nb -0.93 1.24 -0.38", "Nb -2.15 -1.24 -0.31"], "nearest_slab_atoms_ang": ["S 0.79 0.46 -1.72", "S -0.96 -3.06 -1.35", "S -3.13 0.70 -1.35", "S 2.57 3.65 -1.32", "S 4.44 0.40 -1.32", "S -1.00 3.62 -1.41", "S 2.64 -2.67 -1.41", "Hf -1.11 -0.64 -2.89", "S -4.48 -2.58 -1.28", "Hf 0.89 2.59 -3.00", "Hf 2.69 -0.53 -3.00", "Hf 4.43 2.56 -2.72"]}}, "lone_adatom": {"binding_against_the_free_atom_eV": {"r²SCAN+rVV10": 4.46, "PBEsol": 5.79, "rev-vdW-DF2": 5.22}, "in_r²SCAN+rVV10": {"each_atom's_nearest_in_the_slab_ang": ["S 2.37, S 2.37, S 2.37"], "heights_over_the_clean_slab's_highest_atom_but_H_ang": [0.88], "largest_move_of_a_slab_atom_but_H_ang": 0.2, "bader_charge_e": 1.05, "atoms'_Hirshfeld_moments_muB": [0.6], "moment_of_the_cell_muB": 1.0, "highest_filled_and_lowest_empty_level_on_the_mesh_from_the_vacuum_eV": [-5.15, -4.93]}}, "free_atom's_unpaired_electrons": {"r²SCAN+rVV10": 5.0, "PBEsol": 5.0, "rev-vdW-DF2": 5.0, "HSE06+D3(BJ)": 5.0}, "bulk_metal_cohesive_energy_eV": {"r²SCAN+rVV10": 6.76, "PBEsol": 7.7, "rev-vdW-DF2": 7.34}, "clean_slab_in_r²SCAN+rVV10": {"band_edges_from_the_vacuum_on_a_3x3_mesh_through_Gamma_eV": [-6.71, -5.08]}, "other_runs": "Those of the lone adatom, the clean slab and the other references are in this pair's record of two atoms, and each smaller cluster's in its own.", "notes_on_the_results": {"doubts": ["With 3 Nb, a flat structure that was about 1.0 eV lower on the rough settings didn't keep that form as it was relaxed further. So the flat one that is left lies high, and the energies that would rest on it are left out.", "With 3 and 4 Nb a reacted structure lies lower in r²SCAN+rVV10, so the intact ones that the energies use are only metastable.", "The program questioned the state or energy of the heaped cluster of 4 in HSE06+D3(BJ) (excitonic_instability), the free atom in PBEsol (fractionally_occupied_shell) and the free atom in rev-vdW-DF2 (fractionally_occupied_shell)."]}, "run_times": ["relaxations with a learned potential, and not DFT, 5 runs (53 atoms): 1 to 20 s each on one shared H100.", "search for a cluster's structures on the learned potential PET-MAD-S v1.6.0 (53 atoms): 207 s on 8 vCPUs (Intel Xeon).", "search for a cluster's structures on the learned potential PET-OMat-S v1.0.0 (53 atoms): 233 s on 8 vCPUs (AMD EPYC).", "r²SCAN+rVV10 points of a first look at a cluster, in the DFT code, 13 runs (53 atoms): 15 to 25 s each on one H100.", "r²SCAN+rVV10 points of a first look at a cluster (first steps chosen on PET-OMat-S v1.0.0, corrected to them), in the DFT code, 6 runs (53 atoms): 22 to 25 s each on one H100.", "r²SCAN+rVV10 points of a first look at a cluster (first steps chosen on PET-MAD-S v1.6.0, corrected to them), in the DFT code, 5 runs (53 atoms): 23 to 28 s each on one H100.", "r²SCAN+rVV10 points that relax a cluster (first steps chosen on PET-OMat-S v1.0.0, corrected to them), in the DFT code, 3 runs (53 atoms): 26 to 28 s each on one H100.", "r²SCAN+rVV10 points that relax a cluster, in the DFT code, 3 runs (53 atoms): 14 to 20 s each on one H100.", "r²SCAN+rVV10 points that relax a cluster (first steps chosen on PET-MAD-S v1.6.0, corrected to them), in the DFT code, 2 runs (53 atoms): 20 to 26 s each on one H100.", "r²SCAN+rVV10 points that relax a cluster, with the search for lower states (first steps chosen on PET-OMat-S v1.0.0, corrected to them), in the DFT code, 2 runs (53 atoms): 42 to 47 s each on one H100.", "PBEsol points that relax a cluster, with the search for lower states (first steps chosen on PET-OMat-S v1.0.0, corrected to them), in the DFT code, 2 runs (53 atoms): 33 to 84 s each on one H100.", "rev-vdW-DF2 points that relax a cluster, with the search for lower states (first steps chosen on PET-OMat-S v1.0.0, corrected to them), in the DFT code, 2 runs (53 atoms): 41 s each on one H100.", "r²SCAN+rVV10 single points of a cluster lifted off its slab, with the search for lower states, in the DFT code, 2 runs (5 atoms): 23 to 48 s each on one H100."]}